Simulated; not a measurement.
{"material": "P4/mmm CoPt(100) on P2₁/m HfSe₃(001)", "family": "metals on semiconductors and insulators", "design": {"substrate": "HfSe3", "film": "CoPt", "fit": 1}, "method": "One abrupt interface between two stoichiometric slabs in vacuum, at 0 K, with the film strained to the substrate. Indices are on the axes of each space group's standard setting. Each crystal was relaxed beforehand in r²SCAN+rVV10 in VASP. The learned potential PET-MAD ranked its faces and endings, and with D3 chose the arrangement, and but for magnetic metals and some other magnets set the film's thinning and inner displacements and each slab's far face, which DFT holds as they are. r²SCAN+rVV10 in our DFT code (PAW, 480 eV, dipole correction) relaxed up to 6 Å on each side of the interface, and the same atoms of each slab alone, for up to three pairs of endings. The values are those of the pair with the highest work of separation less the cost of its two cuts, which is the potential's less what the bare slabs gain in DFT. Band edges are those of the unstrained bulk crystals in HSE06, plus any spin–orbit shift from r²SCAN in VASP, lined up by the atoms' potentials in each slab's middle, and followed to the interface along any field there.", "check_against_measurements": {"summary": "The barriers were compared with published measurements on 249 pairs, whatever face was measured and with a pair's two barriers related by its measured gap, and were 0.45 eV off for electrons and 0.53 for holes (root mean square), with the largest misses on wide gaps. Their differences between two substrates under one metal beat predicting none, though for electrons only narrowly without the gaps of over 5 eV, but those between two metals on one substrate didn't: they were 0.44 eV off against 0.38, though 70% of those measured at 0.2 eV or more had the right sign. The works were compared with those of 62 pairs, mostly from liquid drops on ceramics or glass and then raised by 28% (the median by which the solid metals' calculated surface energies exceed their liquids' measured surface tensions), and were 0.76 J/m² too high on average, most of all on nitrides, SiC and diamond, and their differences were worse than predicting none (1.04 against 0.54 J/m²). The dipole is unchecked. Where two metals' barriers were calculated to differ by 0.65 eV or more, the measured difference was typically a third of that, so a ranking of metals is the calculation's, and may not hold in real contacts. The 25 electron barriers that were calculated at 0.6 eV or less, with 1.5 eV or more for holes, were 0.5 eV too low on average. About a fifth of the library was added after this comparison: most of its magnets, ordered alloys and semimetals, every crystal of over 24 atoms, and those with Pr, Nd or a noble gas. Eleven electron barriers with those metals, seven of them Cr's, were then 0.77 eV off, or 0.43 without Cr on BN, which was 2.2 eV too low. Three more were stopped unfinished.", "properties": {"electron barrier": {"bar": "missed, with an error in a change of substrate of 0.63 eV, against a bar of 0.40 and 1.31 for predicting no change", "least_change_taken_as_resolved": "0.65 eV"}, "hole barrier": {"bar": "missed, with an error in a change of substrate of 0.80 eV, against a bar of 0.40 and 1.71 for predicting no change", "least_change_taken_as_resolved": "0.8 eV"}}, "failed": {"a barrier's change between two metals on one substrate": "an error of 0.44 eV, against a bar of 0.40 and 0.38 for predicting no change", "work of separation": "an error in a change of 1.04 J/m², against a bar of 0.45 and 0.54 for predicting no change"}}, "known_limit": "Against measurements of liquid metals on crystals with a gap, this method's works of separation did worse than predicting no change. They are those of ideal, clean faces, and can be many times the measured ones, above all on diamond, SiC and nitrides.", "warnings": ["Nothing tests how far the two crystals would react in time, or whether this interface could be grown. Other faces, endings or oxygen contents can give very different values."], "caution": "Some of these results are doubtful; see the notes after them.", "substrate": {"formula": "HfSe3", "space_group": "P2_1/m", "lattice_lengths_A": [5.377, 3.723, 9.495], "face": "(001)", "cells_in_the_ending": 1, "outer_planes_before_relaxing": "Se₂, Hf at 1.6 Å, Se at 2.6 Å", "on_the_relaxed_bare_face": "each element's outermost atom lies at a depth of 0.0 Å for Se and 1.6 Å for Hf", "hse06_gap_eV": 0.83, "r2scan_rvv10_gap_without_spin_orbit_coupling_eV": 0.45, "spin_orbit_coupling_included": true, "bare_ionisation_energy_eV": 5.64, "bare_electron_affinity_eV": 4.81}, "film": {"formula": "CoPt", "space_group": "P4/mmm", "lattice_lengths_A": [2.672, 2.672, 3.711], "face": "(100)", "cells_in_the_ending": 1, "outer_planes_before_relaxing": "Pt, Co at 1.3 Å, Pt at 2.7 Å", "on_the_relaxed_bare_face": "each element's outermost atom lies at a depth of 0.0 Å for Pt and 1.3 Å for Co", "note": "The lattice lengths are the unstrained crystal's, and the bare levels the strained film's.", "bare_work_function_eV": 4.72}, "fit": "2 cells of CoPt(100) on 1 of HfSe₃(001), with [001] along [010], in 20.0 Å² and 44 atoms; the film is strained by +0.6% and +0.3% in the plane and −0.5% along its normal", "values": {"electron_barrier_eV": 0.16, "hole_barrier_eV": 0.66, "work_of_separation_J_per_m2": 1.92, "shortest_distance_across_A": 2.46, "interface_dipole_eV": -0.25}, "standard_errors": {"electron_barrier_eV": 0.2, "hole_barrier_eV": 0.2, "interface_dipole_eV": 0.2}, "definitions": {"electron_barrier_eV": "The substrate's conduction edge less the Fermi level.", "hole_barrier_eV": "The Fermi level less the substrate's valence edge.", "work_of_separation_J_per_m2": "The energy to part the interface into two relaxed slabs, with the film still strained.", "shortest_distance_across_A": "The shortest distance between an atom of the substrate and one of the film.", "interface_dipole_eV": "How far joining raises the film's levels against the substrate's, from where a common vacuum level puts them.", "standard_errors": "Rough allowances for tied endings, a field in a slab, charge in r²SCAN's bands or a semimetal's gap on the k-mesh. They aren't statistical, and leave out the method's own error."}, "search": ["the learned potential PET-MAD, with D3's dispersion, relaxed 32 placings of 2 pairs of endings, and has a work of separation of 2.09 J/m² for this one", "HfSe₃ ends, before relaxing and in one cell of its face, in Se₂, Hf at 1.6 Å, Se at 2.6 Å", "CoPt ends, before relaxing and in one cell of its face, in Pt, Co at 1.3 Å, Pt at 2.7 Å", "CoPt's (100) is (110) on the fcc-like axes that are often used for it", "the potential has no spin, and was given Ni in place of Co", "in the search, ferromagnetic CoPt kept its bulk's structure throughout"], "other_endings": ["in the same DFT with CoPt ending in Co, Pt at 1.3 Å, Co at 2.7 Å, which ranks 0.27 J/m² behind: electron barrier 0.07 eV, hole barrier 0.76 eV, dipole −0.39 eV and work of separation 1.38 J/m², with a bare work function of 4.49 eV for CoPt and Co–Se nearest across (its joined cell's furthest atom, of Se, moved 0.23 Å; less sure, for charge in r²SCAN's own bands)"], "bonding": "shortest distance across 2.46 Å (Pt–Se, the film's atom first); contacts within 1.17 times their covalent radii and 0.7 Å of both atoms' shortest: Pt–Se 10.0 per nm² at 2.46 Å", "structure": {"cell_A": [[3.723, 0.0, 0.0], [0.0, 5.377, 0.0], [0.0, 0.0, 53.76]], "symbols": "Se Se Hf Se Se Hf Se Se Se Se Hf Se Se Hf Se Se Se Se Hf Se Se Hf Se Se Co Pt Co Pt Co Pt Co Pt Co Pt Co Pt Co Pt Co Pt Co Pt Co Pt", "substrate_atoms": 24, "positions_from_the_learned_potential_A": [[0.93, 5.16, 7.21], [0.92, 2.14, 7.23], [2.79, 0.96, 8.83], [2.79, 3.65, 9.82], [0.93, 0.96, 10.8], [0.93, 3.65, 11.78], [2.79, 2.45, 13.38], [2.79, 4.82, 13.41], [0.93, 1.01, 16.62], [0.93, 3.38, 16.66], [2.79, 2.18, 18.25], [2.79, 4.88, 19.23], [0.93, 2.18, 20.22], [0.93, 4.88, 21.2], [2.79, 3.68, 22.8], [2.79, 0.67, 22.83], [0.93, 2.24, 26.04], [0.93, 4.61, 26.07], [2.79, 3.42, 27.67], [2.8, 0.73, 28.69], [0.93, 3.42, 29.62], [0.94, 0.74, 30.66], [2.8, 4.77, 32.16], [2.8, 2.08, 32.17], [0.94, 0.73, 46.55], [2.81, 2.08, 45.23], [0.94, 0.73, 43.9], [2.81, 2.08, 42.57], [0.94, 0.73, 41.24], [2.81, 2.08, 39.91], [0.94, 0.73, 38.58], [2.81, 2.08, 37.25], [0.94, 0.73, 35.92], [2.81, 2.08, 34.59], [0.94, 3.42, 46.55], [2.81, 4.77, 45.23], [0.94, 3.42, 43.9], [2.81, 4.77, 42.57], [0.94, 3.42, 41.24], [2.81, 4.77, 39.91], [0.94, 3.42, 38.58], [2.81, 4.77, 37.25], [0.94, 3.42, 35.92], [2.81, 4.77, 34.59]], "relaxed_positions_A": [[0.93, 5.16, 7.21], [0.92, 2.14, 7.23], [2.79, 0.96, 8.83], [2.79, 3.65, 9.82], [0.93, 0.96, 10.8], [0.93, 3.65, 11.78], [2.79, 2.45, 13.38], [2.79, 4.82, 13.41], [0.93, 1.01, 16.62], [0.93, 3.38, 16.66], [2.79, 2.18, 18.25], [2.79, 4.88, 19.23], [0.93, 2.18, 20.22], [0.93, 4.88, 21.2], [2.79, 3.68, 22.8], [2.79, 0.67, 22.83], [0.93, 2.24, 26.04], [0.93, 4.61, 26.07], [2.79, 3.42, 27.67], [2.79, 0.73, 28.69], [0.93, 3.42, 29.61], [0.93, 0.73, 30.67], [2.79, 4.75, 32.14], [2.79, 2.1, 32.14], [0.94, 0.75, 46.55], [2.81, 2.09, 45.22], [0.94, 0.75, 43.89], [2.81, 2.09, 42.56], [0.94, 0.75, 41.23], [2.81, 2.09, 39.9], [0.94, 0.74, 38.61], [2.81, 2.07, 37.24], [0.94, 0.73, 35.93], [2.8, 2.07, 34.6], [0.94, 3.44, 46.55], [2.81, 4.78, 45.22], [0.94, 3.44, 43.89], [2.81, 4.78, 42.56], [0.94, 3.44, 41.23], [2.81, 4.78, 39.9], [0.94, 3.42, 38.61], [2.81, 4.76, 37.24], [0.94, 3.42, 35.92], [2.8, 4.76, 34.6]], "largest_force_eV_per_A": 0.025}, "notes_on_the_results": {"warnings": ["The Fermi level has reached r²SCAN's own conduction band, whose carriers hold it back, so the barriers are less sure. The edges are read just behind the relaxed atoms."]}, "run_times": ["structure search with the learned potential PET-MAD and D3 (44 atoms): 95 s on 16 vCPUs (AMD EPYC).", "r²SCAN+rVV10 potentials and edges of a bulk crystal in our DFT code (8 atoms): 6 s on 16 vCPUs (AMD EPYC).", "HSE06 band edges of a bulk crystal in our DFT code (8 atoms): 15 s on 16 vCPUs (AMD EPYC).", "r²SCAN+rVV10 relaxation of a slab in our DFT code, 5 runs (20 to 44 atoms): 37 to 686 s each on 16 vCPUs (AMD EPYC).", "r²SCAN+rVV10 single point of a slab in our DFT code, 5 runs (20 to 44 atoms): 55 to 827 s each on 16 vCPUs (AMD EPYC, Intel Xeon)."]}